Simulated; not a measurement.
{"material": "F-43m ZnS(100) on I4/mmm Sr₂TiO₄(001)", "family": "junctions of semiconductors and insulators", "design": {"substrate": "Sr2TiO4", "film": "ZnS", "fit": 1}, "method": "One abrupt interface between two stoichiometric slabs in vacuum, at 0 K, with the film strained to the substrate. Indices are on the axes of each space group's standard setting. Each crystal was relaxed beforehand in r²SCAN+rVV10 in VASP. The learned potential PET-MAD ranked its faces and endings, and with D3 chose the arrangement, and but for magnetic metals and some other magnets set the film's thinning and inner displacements and each slab's far face, which DFT holds as they are. r²SCAN+rVV10 in our DFT code (PAW, 480 eV, dipole correction) relaxed up to 6 Å on each side of the interface, and the same atoms of each slab alone, for up to three pairs of endings. The values are those of the pair with the highest work of separation less the cost of its two cuts, which is the potential's less what the bare slabs gain in DFT. Band edges are those of the unstrained bulk crystals in HSE06, plus any spin–orbit shift from r²SCAN in VASP, lined up by the atoms' potentials in each slab's middle, and followed to the interface along any field there.", "check_against_measurements": {"summary": "The valence offsets were compared with published measurements on 103 pairs, whatever face was measured, and the conduction offsets on 40, many of them derived from measured gaps. They were 0.91 and 0.93 eV off (root mean square). Half of the valence offsets were within 0.38 eV, but 19 missed by over 1 eV, and the worst by 3.9 eV. Sorted afterwards, those with a face that is said to be made neutral by a partly filled plane, or with a warning of a field, did no better than predicting no change, and those with a gap of over 6 eV were about 1.2 eV off. The work and the dipole are unchecked. About a fifth of the library was added after this comparison: most of its magnets, ordered alloys and semimetals, every crystal of over 24 atoms, and those with Pr, Nd or a noble gas.", "properties": {"valence offset": {"bar": "missed, with a mean error in a change of 0.92 eV, against a bar of 0.35 and 1.76 for predicting no change", "least_change_taken_as_resolved": "0.95 eV"}, "conduction offset": {"bar": "missed, with a mean error in a change of 0.70 eV, against a bar of 0.35 and 1.42 for predicting no change", "least_change_taken_as_resolved": "0.95 eV"}}}, "known_limit": "Our DFT code often warns that a k-mesh, which is shifted off Γ, lacks the crystal's symmetry. For 107 bulk crystals with that warning, the HSE06 gaps were within 0.1 eV of VASP's. Its effect on the slabs is untested.", "warnings": ["Nothing tests how far the two crystals would react in time, or whether this interface could be grown. Other faces, endings or oxygen contents can give very different values."], "caution": "Some of these results are doubtful; see the notes after them.", "substrate": {"formula": "Sr2TiO4", "space_group": "I4/mmm", "lattice_lengths_A": [3.881, 3.881, 12.579], "face": "(001)", "cells_in_the_ending": 1, "outer_planes_before_relaxing": "SrO, TiO₂ at 2.0 Å", "on_the_relaxed_bare_face": "each element's outermost atom lies at a depth of 0.0 Å for O, 0.2 Å for Sr and 1.9 Å for Ti", "hse06_gap_eV": 3.53, "r2scan_rvv10_gap_without_spin_orbit_coupling_eV": 2.43, "spin_orbit_coupling_included": true, "bare_ionisation_energy_eV": 4.86, "bare_electron_affinity_eV": 1.32}, "film": {"formula": "ZnS", "space_group": "F-43m", "lattice_lengths_A": [5.37, 5.37, 5.37], "face": "(100)", "cells_in_the_ending": 2, "outer_planes_before_relaxing": "Zn, S₂ at 1.3 Å, Zn₂ at 2.7 Å", "on_the_relaxed_bare_face": "each element's outermost atom lies at a depth of 0.0 Å for Zn and 0.2 Å for S", "note": "The lattice lengths are the unstrained crystal's, and the bare levels the strained film's.", "hse06_gap_eV": 3.4, "r2scan_rvv10_gap_without_spin_orbit_coupling_eV": 2.7, "spin_orbit_coupling_included": true, "bare_ionisation_energy_eV": 6.39, "bare_electron_affinity_eV": 2.99}, "fit": "2 cells of ZnS(100) on 2 of Sr₂TiO₄(001), with [001] along [1-10], in 30.1 Å² and 70 atoms; the film is strained by +2.2% and +2.2% in the plane and −2.7% along its normal", "values": {"valence_offset_eV": 1.14, "conduction_offset_eV": 1.01, "work_of_separation_J_per_m2": 1.15, "shortest_distance_across_A": 1.92, "interface_dipole_eV": 2.67, "alignment": "staggered (type II), with the lower conduction edge in Sr₂TiO₄ and the higher valence edge in ZnS"}, "standard_errors": {}, "definitions": {"valence_offset_eV": "The film's valence edge less the substrate's.", "conduction_offset_eV": "The film's conduction edge less the substrate's.", "work_of_separation_J_per_m2": "The energy to part the interface into two relaxed slabs, with the film still strained.", "shortest_distance_across_A": "The shortest distance between an atom of the substrate and one of the film.", "interface_dipole_eV": "How far joining raises the film's levels against the substrate's, from where a common vacuum level puts them."}, "search": ["the learned potential PET-MAD, with D3's dispersion, relaxed 32 placings of 2 pairs of endings, and has a work of separation of 1.20 J/m² for this one", "Sr₂TiO₄ ends, before relaxing and in one cell of its face, in SrO, TiO₂ at 2.0 Å", "ZnS(100) is made neutral by a partly filled outer plane, and ends, before relaxing and in 2 cells of its face, in Zn, S₂ at 1.3 Å, Zn₂ at 2.7 Å"], "other_endings": ["in the same DFT with ZnS ending in S, Zn₂ at 1.3 Å, S₂ at 2.7 Å, which ranks 1.11 J/m² behind: valence offset −2.41 eV, conduction offset −2.54 eV, dipole +0.78 eV and work of separation 0.34 J/m², with a bare ionisation energy of 8.04 eV for ZnS and S–O nearest across (its joined cell's furthest atom, of Zn, moved 0.44 Å)"], "bonding": "shortest distance across 1.92 Å (Zn–O, the film's atom first); contacts within 1.17 times their covalent radii and 0.7 Å of both atoms' shortest: Zn–O 3.3 per nm² at 1.92 Å, S–Sr 6.6 per nm² at 3.11 Å", "structure": {"cell_A": [[3.881, 3.881, 0.0], [-3.881, 3.881, 0.0], [0.0, 0.0, 50.4]], "symbols": "O Sr Ti O O Sr O O Sr Ti O O Sr O O Sr Ti O O Sr O O Sr Ti O O Sr O O Sr Ti O O Sr O O Sr Ti O O Sr O Zn S S Zn Zn S S Zn Zn S S Zn Zn S S Zn Zn S S Zn Zn S S Zn Zn S S Zn", "substrate_atoms": 42, "positions_from_the_learned_potential_A": [[3.87, 3.88, 7.62], [1.95, 1.95, 7.78], [0.0, 0.0, 9.56], [-1.94, 3.88, 9.57], [-0.0, 1.94, 9.57], [1.94, 1.94, 11.42], [3.88, 3.88, 11.57], [1.94, 1.94, 13.88], [0.0, 0.0, 14.04], [1.94, 1.94, 15.87], [0.0, 1.94, 15.87], [-1.94, 3.88, 15.87], [0.0, 0.0, 17.71], [1.94, 1.94, 17.86], [0.0, 0.03, 20.19], [-1.95, 5.81, 20.34], [-0.0, 7.73, 22.11], [-1.95, 3.88, 22.17], [-0.0, 1.92, 22.22], [-1.97, 5.76, 24.04], [-3.88, 3.88, 24.24], [-0.01, 3.88, 7.62], [-1.94, 1.95, 7.78], [0.0, 3.89, 9.56], [1.94, 3.88, 9.57], [-0.0, 5.82, 9.57], [-1.94, 1.94, 11.42], [-0.0, 3.88, 11.57], [-1.94, 1.94, 13.88], [0.0, 3.88, 14.04], [-1.94, 1.94, 15.87], [0.0, 5.82, 15.87], [1.94, 3.88, 15.87], [0.0, 3.88, 17.71], [-1.94, 1.94, 17.86], [0.01, 3.88, 20.16], [1.95, 5.81, 20.34], [-0.0, 3.86, 22.22], [1.96, 3.86, 22.17], [0.01, 5.84, 22.14], [1.97, 5.76, 24.04], [0.01, 3.99, 24.05], [-1.94, 5.06, 42.78], [1.94, 3.3, 42.61], [-1.94, 2.94, 42.61], [0.0, 3.12, 41.26], [0.0, 7.0, 41.26], [-0.01, 5.06, 39.94], [0.02, 1.18, 39.94], [-1.93, 5.06, 38.62], [1.95, 5.06, 38.64], [1.95, 3.12, 37.34], [-1.94, 3.12, 37.34], [0.0, 3.12, 36.03], [0.0, 7.0, 36.03], [0.0, 5.06, 34.72], [0.0, 1.18, 34.72], [-1.94, 5.06, 33.42], [1.95, 5.06, 33.42], [1.95, 3.12, 32.11], [-1.94, 3.12, 32.11], [0.01, 3.1, 30.8], [0.01, 7.02, 30.81], [0.0, 5.07, 29.53], [0.0, 1.17, 29.47], [-1.9, 5.08, 28.2], [1.91, 5.08, 28.2], [1.83, 3.13, 26.87], [-1.82, 3.13, 26.87], [0.0, 7.35, 26.12]], "relaxed_positions_A": [[3.87, 3.88, 7.62], [1.95, 1.95, 7.78], [0.0, 0.0, 9.56], [-1.94, 3.88, 9.57], [-0.0, 1.94, 9.57], [1.94, 1.94, 11.42], [3.88, 3.88, 11.57], [1.94, 1.94, 13.88], [0.0, 0.0, 14.04], [1.94, 1.94, 15.87], [0.0, 1.94, 15.87], [-1.94, 3.88, 15.87], [0.0, 0.0, 17.71], [1.94, 1.94, 17.86], [0.0, 0.04, 20.17], [-1.95, 5.81, 20.33], [-0.0, 7.74, 22.09], [-1.96, 3.88, 22.16], [-0.0, 1.93, 22.21], [-1.97, 5.77, 24.03], [-3.88, 3.9, 24.25], [-0.01, 3.88, 7.62], [-1.94, 1.95, 7.78], [0.0, 3.89, 9.56], [1.94, 3.88, 9.57], [-0.0, 5.82, 9.57], [-1.94, 1.94, 11.42], [-0.0, 3.88, 11.57], [-1.94, 1.94, 13.88], [0.0, 3.88, 14.04], [-1.94, 1.94, 15.87], [0.0, 5.82, 15.87], [1.94, 3.88, 15.87], [0.0, 3.88, 17.71], [-1.94, 1.94, 17.86], [0.0, 3.88, 20.15], [1.95, 5.81, 20.33], [-0.0, 3.87, 22.21], [1.96, 3.87, 22.17], [0.01, 5.85, 22.14], [1.97, 5.77, 24.03], [0.0, 3.99, 24.04], [-1.94, 5.05, 42.8], [1.94, 3.29, 42.63], [-1.94, 2.94, 42.63], [0.0, 3.11, 41.28], [0.0, 6.99, 41.28], [-0.01, 5.05, 39.96], [0.02, 1.17, 39.96], [-1.94, 5.05, 38.64], [1.95, 5.05, 38.66], [1.94, 3.11, 37.35], [-1.94, 3.11, 37.35], [0.0, 3.11, 36.05], [0.0, 6.99, 36.05], [0.0, 5.05, 34.74], [0.0, 1.17, 34.74], [-1.94, 5.05, 33.43], [1.94, 5.05, 33.43], [1.94, 3.11, 32.13], [-1.94, 3.11, 32.13], [0.0, 3.09, 30.82], [0.0, 7.01, 30.82], [0.0, 5.05, 29.55], [0.0, 1.17, 29.5], [-1.9, 5.07, 28.22], [1.9, 5.07, 28.22], [1.83, 3.11, 26.88], [-1.82, 3.11, 26.88], [0.0, 7.36, 26.12]], "largest_force_eV_per_A": 0.059}, "notes_on_the_results": {"warnings": ["ZnS's bare levels, and so the dipole, are those of its partly filled plane, and may be far from a real surface's. So may the line-up, where the crystals hardly bond."]}, "run_times": ["structure search with the learned potential PET-MAD and D3 (70 atoms): 203 s on 16 vCPUs (AMD EPYC).", "r²SCAN+rVV10 potentials and edges of a bulk crystal in our DFT code, 2 runs (2 to 7 atoms): 4 s each on 16 vCPUs (AMD EPYC).", "HSE06 band edges of a bulk crystal in our DFT code, 2 runs (2 to 7 atoms): 5 to 9 s each on 16 vCPUs (AMD EPYC, Intel Xeon).", "r²SCAN+rVV10 relaxation of a slab in our DFT code, 5 runs (28 to 70 atoms): 21 to 348 s each on 16 vCPUs (AMD EPYC).", "r²SCAN+rVV10 single point of a slab in our DFT code, 5 runs (28 to 70 atoms): 17 to 113 s each on 16 vCPUs (AMD EPYC)."]}